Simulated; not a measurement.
{"property": "nucleation of a metal on a surface: a small cluster, flat against heaped", "metal": "Au", "atoms": 3, "substrate": "monolayer WSe₂", "series": ["Au clusters on monolayer WSe₂, by the number of atoms", "Clusters of 3 atoms on monolayer WSe₂, by the metal", "Clusters of 3 Au atoms, by the substrate"], "slab": "It's one free-standing layer. Its cell has 48 atoms.", "method": "Plane-wave PAW DFT, with a dipole correction, a 2×2 k-mesh and 0.03 eV of Gaussian smearing, from which the energies are extrapolated to none. r²SCAN+rVV10 (cutoff 450 eV) chose the structures. PBEsol (420 eV) and rev-vdW-DF2 (420 eV) relaxed those again wherever they give a value, with no wider search. Each of these has its own lattice constant. In the DFT code each final energy had a search for lower electronic states with collinear spins, which doesn't try every magnetic order. There is no spin–orbit, zero-point or thermal term, and no vibrations were calculated. The free atom is in each method's lowest state, which needn't be the real atom's.", "search": "The learned potentials PET-MAD-S v1.6.0 and PET-OMat-S v1.0.0 (with D3) and a third one relaxed 386 random, grown and altered starts, and any that split or came within 4.3 Å of its periodic image was dropped. r²SCAN+rVV10 at 450 eV on a 1×1 k-mesh shifted off Γ began to relax 12 of their low structures, and went on with 7, of which 2 had the full settings. A potential also chose some of the relaxations' steps, but every structure here ends on DFT's own forces (at most 0.06 eV/Å, or 0.08 in the other relaxed methods).", "definitions": "A cluster is heaped if an atom sits on top of others, or stands over 1.2 Å above one and clearly further from the slab, so an upright one counts. Any other is called flat, and can be tilted, puckered or even three-dimensional. Either may be a saddle. One under which a bond of the slab has parted counts apart, as reacted. Reactions, alloying and defects weren't searched for. But for their difference, the energies are of the lower of flat and heaped, and a positive binding is a gain.", "known_errors": "This method missed our own marks against measurements. In r²SCAN+rVV10, dimers' binding on metals had a median error of 47% (0.09 eV; always guessing the measured median gives 34%), too strong in 6 of 14, with the right sign in 10 of 11 changes over 0.1 eV. Lone atoms' binding, nearly all on metals, had a median error of 26% (0.53 eV; always guessing the measured median gives 15%), too strong in 21 of 26, with the right sign in 48 of 62 changes over 0.1 eV. Whether the flat cluster of six is the lower gave the observed wetting in 50 of 59 pairs, and wrongly said 'wets' in 9 and 'does not wet' in 0, while guessing that metals alone are wetted gets 50. No nitride, silica or passivated face was among these. A search of twice the effort from another seed, on 25 random pairs of this sort, ended over 0.1 eV lower for 8 of 129 structures and as much higher for 1 (by at most 1.2 eV, or 11% of that one's binding against free atoms). It found 6 forms that the first hadn't, and missed 3. With a denser mesh (and a metal one layer thicker) or a wider sheet, the binding per atom of 12 clusters of four against free atoms moved by at most 0.09 eV (2%). Heaped less flat moved by at most 0.11 eV (10% of its mean size), but for one case whose new search missed the lowest heap, by 2.0 eV.", "energies_eV": {"binding per atom, against lone adatoms": {"r²SCAN+rVV10": 1.05, "PBEsol": 1.0, "rev-vdW-DF2": 0.95}, "binding of the last atom, against a lone adatom": {"r²SCAN+rVV10": 1.18, "PBEsol": 1.11, "rev-vdW-DF2": 0.99}, "energy per atom over the bulk metal": {"r²SCAN+rVV10": 1.82, "PBEsol": 1.72, "rev-vdW-DF2": 1.56}, "binding per atom, against free atoms": {"r²SCAN+rVV10": 2.0, "PBEsol": 2.01, "rev-vdW-DF2": 1.81}}, "agreement_on_the_sign": {"binding per atom, against lone adatoms": "all 3 methods agree"}, "forms_not_found": {"flat": "Of the flat structures that r²SCAN+rVV10 followed, 4 became heaped."}, "structures_in_r²SCAN+rVV10": {"surface_cell_ang": [[13.2, 0.0], [6.6, 11.43]], "heaped": {"shape": "planar", "raised_atoms": 1, "distances_between_neighbours_ang": [2.55, 2.55], "each_atom's_nearest_in_the_slab_ang": ["Se 2.49", "Se 4.32", "Se 2.48"], "heights_over_the_clean_slab's_highest_atom_but_H_ang": [2.26, 4.0, 2.27], "largest_move_of_a_slab_atom_but_H_ang": 0.03, "bader_charge_e": -0.2, "atoms'_Hirshfeld_moments_muB": [0.2, 0.3, 0.2], "moment_of_the_cell_muB": 1.0, "highest_filled_and_lowest_empty_level_on_the_mesh_from_the_vacuum_eV": [-4.68, -4.4], "binding_within_the_cluster_lifted_off_and_frozen_eV": 3.86, "binding_of_that_frozen_cluster_to_the_slab_eV": 2.15, "distance_to_its_periodic_image_ang": 10.1, "atoms_from_its_middle_ang": ["Au -1.61 -0.94 -0.58", "Au 0.00 0.01 1.16", "Au 1.62 0.93 -0.58"], "nearest_slab_atoms_ang": ["Se 2.45 1.40 -2.86", "Se -2.48 -1.45 -2.86", "Se -0.85 1.41 -2.84", "Se 0.81 -1.46 -2.84"]}}, "lone_adatom": {"binding_against_the_free_atom_eV": {"r²SCAN+rVV10": 0.95, "PBEsol": 1.01, "rev-vdW-DF2": 0.86}, "in_r²SCAN+rVV10": {"each_atom's_nearest_in_the_slab_ang": ["Se 2.61"], "heights_over_the_clean_slab's_highest_atom_but_H_ang": [2.17], "largest_move_of_a_slab_atom_but_H_ang": 0.02, "bader_charge_e": -0.11, "atoms'_Hirshfeld_moments_muB": [0.6], "moment_of_the_cell_muB": 1.0, "highest_filled_and_lowest_empty_level_on_the_mesh_from_the_vacuum_eV": [-5.12, -4.5]}}, "free_atom's_unpaired_electrons": {"r²SCAN+rVV10": 1.0, "PBEsol": 1.0, "rev-vdW-DF2": 1.0, "HSE06+D3(BJ)": 1.0}, "bulk_metal_cohesive_energy_eV": {"r²SCAN+rVV10": 3.82, "PBEsol": 3.73, "rev-vdW-DF2": 3.37}, "clean_slab_in_r²SCAN+rVV10": {"band_edges_from_the_vacuum_on_a_3x3_mesh_through_Gamma_eV": [-5.35, -3.64]}, "other_runs": "Those of the lone adatom, the clean slab and the other references are in this pair's record of two atoms, and each smaller cluster's in its own.", "run_times": ["relaxations with a learned potential, and not DFT, 3 runs (51 atoms): 1 to 16 s each on one shared H100.", "search for a cluster's structures on the learned potential PET-MAD-S v1.6.0 (51 atoms): 256 s on 8 vCPUs (AMD EPYC).", "search for a cluster's structures on the learned potential PET-OMat-S v1.0.0 (51 atoms): 192 s on 8 vCPUs (AMD EPYC).", "r²SCAN+rVV10 points of a first look at a cluster (first steps chosen on PET-MAD-S v1.6.0, corrected to them), in the DFT code, 2 runs (51 atoms): 139 to 196 s each on 8 vCPUs (Intel Xeon).", "r²SCAN+rVV10 points of a first look at a cluster (first steps chosen on PET-OMat-S v1.0.0, corrected to them), in the DFT code, 5 runs (51 atoms): 101 to 342 s each on 8 vCPUs (AMD EPYC, Intel Xeon).", "r²SCAN+rVV10 points of a first look at a cluster, in the DFT code, 5 runs (51 atoms): 88 to 449 s each on 8 vCPUs (AMD EPYC, Intel Xeon).", "r²SCAN+rVV10 points that relax a cluster (first steps chosen on PET-OMat-S v1.0.0, corrected to them), in the DFT code, 4 runs (51 atoms): 54 to 645 s each on 8 vCPUs (AMD EPYC, Intel Xeon).", "r²SCAN+rVV10 points that relax a cluster, in the DFT code (51 atoms): 122 s on 8 vCPUs (AMD EPYC).", "r²SCAN+rVV10 points that relax a cluster, with the search for lower states (first steps chosen on PET-MAD-S v1.6.0, corrected to them), in the DFT code (51 atoms): 521 s on 16 vCPUs (Intel Xeon).", "r²SCAN+rVV10 points that relax a cluster, with the search for lower states (first steps chosen on PET-OMat-S v1.0.0, corrected to them), in the DFT code (51 atoms): 440 s on 16 vCPUs (AMD EPYC).", "PBEsol points that relax a cluster, with the search for lower states (first steps chosen on PET-MAD-S v1.6.0, corrected to them), in the DFT code (51 atoms): 547 s on 16 vCPUs (Intel Xeon).", "rev-vdW-DF2 points that relax a cluster, with the search for lower states (first steps chosen on PET-MAD-S v1.6.0, corrected to them), in the DFT code (51 atoms): 472 s on 16 vCPUs (Intel Xeon).", "r²SCAN+rVV10 single points of a cluster lifted off its slab, with the search for lower states, in the DFT code (3 atoms): 56 s on 8 vCPUs (AMD EPYC)."]}